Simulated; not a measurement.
{"formula": "Y9Al3N2", "space_group": "P-3m1", "property": "orbital make-up of the electronic states", "method": {"name": "r²SCAN, with Löwdin's projections of the states", "program": "our DFT code", "known_error": "In our tests on 61 crystals, our DFT code and VASP agreed within 0.05 eV on a centre and 1 point on a share nine times in ten, but another choice of orbitals often changes a share by 10 to 60% of itself, and typically moves a centre by 0.1 eV, or by 0.3 for an early metal's d and 0.7 for a metal's p."}, "notes": ["Our DFT code projects the states on free atoms' orbitals, made orthogonal by Löwdin's method, and our own script averages over energy, so counts and shares are approximate.", "A shell's centre is the mean energy of the middle 80% of its filled states, over all its element's atoms, and its marks are the means around their 10% and 90% points. Its count includes its share of the bonds, so a formally empty shell has one too.", "What a shell has below the lowest energy that is counted, as in the 2s bands of N, O and F, is left out, so its count can be short.", "Energies are from the Fermi level, and states are counted down to −12 eV. A shell may have gaps between its marks, so its centre is a mean and needn't be a level. Weight in a distant band can pull a mark far out, and the centre too.", "Densities of states are of both spins, and are converged to about 5%, except beside narrow peaks and in dips. Those at the Fermi level are averaged over about 0.1 eV, so beside a steep edge they take in its tail.", "The rest of the states lies in shells that aren't named, such as most elements' outer s, or in no orbital, as between the atoms. Most metals' empty p shells aren't projected on, so their neighbours' counts and shares take in part of that weight.", "The d shell of Y is wide enough to take in part of the neighbours' states, so its weight in the filled states and at the Fermi level can be too high."], "caution": "The crystal's structure or ground state is in some doubt; see the notes after the results.", "values": {"filled_shells": {"Y 4d": {"electrons_per_atom": 1.9, "centre_eV": -1.94, "lower_mark_eV": -4.8, "upper_mark_eV": -0.3}, "Al 3p": {"electrons_per_atom": 2.5, "centre_eV": -1.74, "lower_mark_eV": -3.0, "upper_mark_eV": -1.1}, "N 2p": {"electrons_per_atom": 4.1, "centre_eV": -4.2, "lower_mark_eV": -4.9, "upper_mark_eV": -3.1}}, "states_at_the_fermi_level_per_eV_per_atom": 0.71, "mean_states_per_eV_per_atom_in_ranges_from_the_fermi_level": {"−1.5 to 0 eV": 0.65, "−0.3 to 0 eV": 0.56, "0 to 0.3 eV": 0.83, "0 to 1.5 eV": 0.85}, "shares_at_the_fermi_level_percent": {"Y 4d": 86, "Al 3p": 5, "N 2p": 2, "the rest": 7}, "states_at_the_fermi_level_per_eV_per_atom_of_its_element": {"Y 4d": 0.95, "Al 3p": 0.16, "N 2p": 0.091}}, "structure": {"cell": {"a": 6.772, "c": 8.309}, "sites": [["Y", "3e", 0.5, 0, 0], ["Y", "6i", 0.1698, 0.8302, 0.3292], ["Al", "1a", 0, 0, 0], ["Al", "2d", "1/3", "2/3", 0.6651], ["N", "2d", "1/3", "2/3", 0.1642]], "relaxed_in": "r²SCAN", "starting_structure": "a guess, made by putting other elements into a known structure and scaling its cell"}, "ground_state": {"method": "r²SCAN", "program": "our DFT code", "energy_above_hull_meV_per_atom": 52, "magnetic_order": "ferromagnetic", "kind_of_order_is_decided_in_this_method": false}, "notes_on_the_results": {"notes": ["Within 1.5 eV of the Fermi level the density of states, per eV and atom and averaged over about 0.1 eV, is highest (1.55) at −1.20 eV. It stays above half of that from −1.38 to −0.98 eV. Within 1.5 eV of the Fermi level it is lowest (0.17) at −0.70 eV.", "The remaining notes are on the crystal's structure and ground state.", "The magnetic order is undecided, since the lowest states are too close to rank with confidence. DFT often gives a metal weak moments that the real one lacks, so this one's may not be real."]}, "run_times": {"this_property": ["Our DFT code, r²SCAN single point with density of states, 2 runs (14 atoms, 968-point k-mesh for the density of states, spin-polarised): 42 s (180 k-points) and 68 s (567 k-points) on 16 vCPUs (AMD EPYC)."]}}